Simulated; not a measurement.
{"formula": "NiAlCr4S8", "space_group": "F-43m", "property": "altermagnetism and spin splitting", "method": {"name": "r²SCAN", "program": "dft", "known_error": "Its classing of a given order agreed with a second analysis for all 137 antiferromagnets in our tests, so it is as sure as the calculated order and structure."}, "notes": ["These values belong to the calculated collinear order, which may well not be the real one, and another order would have others.", "The remaining notes are on the crystal's structure and ground state.", "r²SCAN's large moments can open a gap in a chalcogenide or pnictide of Fe, Co or Ni that is really a metal, as FeSe is, though a real gap may also be over twice as wide.", "r²SCAN can choose the wrong magnetic order, or give one to a crystal that really has none."], "caution": "The crystal's structure or ground state is in some doubt; see the notes after the results.", "values": {"is_altermagnet": false, "largest_spin_moment_within_a_sphere_μB": 2.7}, "structure": {"cell": {"a": 9.886}, "sites": [["Ni", "4a", 0, 0, 0], ["Al", "4c", 0.25, 0.25, 0.25], ["Cr", "16e", 0.6303, 0.6303, 0.6303], ["S", "16e", 0.3828, 0.3828, 0.3828], ["S", "16e", 0.8699, 0.8699, 0.8699]], "relaxed_in": "r²SCAN", "starting_structure": "a guess, made by putting other elements into another crystal's structure, and relaxing or resizing it with learned potentials"}, "ground_state": {"method": "r²SCAN", "program": "dft", "energy_above_hull_meV_per_atom": 0, "magnetic_order": "antiferromagnetic"}, "notes_on_the_results": {"notes": ["In the calculated order, spins are opposed in 2/3 of the Cr–Cr pairs at 3.35 Å and in none at 3.64 Å. The real crystal's pattern can be another.", "It isn't an altermagnet, since a translation takes one spin's atoms to the other's, which makes the two spins' bands the same at every k-point. None of the orders that were searched is one.", "The remaining notes are on the crystal's structure and ground state.", "In its magnetic order, a distortion strains the crystal by up to 1.9% and shifts atoms by up to 0.08 Å, which is averaged out in the structure that is given."]}}